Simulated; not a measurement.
{"series": "Local modes of an atom on a site of C in 4H-SiC", "what_changes": "the atom, with its charge", "about": "These values are gathered from the members' own records, and the series may have further members that aren't given here. A pair of members is compared in the methods that have both. The methods disagree on it if two put it in opposite orders, each by more than any stated margin, and it's otherwise too close to tell if one is within that margin. Signs are counted likewise. A percentage is null where the mean size is within the margin. Agreement between methods doesn't show that they're right.", "quantities": [{"quantity": "the harmonic wavenumber of the highest local vibrational mode of the defect's light atoms and their neighbours, in cm⁻¹", "methods_and_checks": ["Plane-wave PAW DFT in VASP, by finite displacements, in cells of 64 to 224 sites. Each method relaxes the defect itself, on one fixed lattice. A mode counts as local only outside the host's phonon bands, so a defect with none may still vibrate faster than one whose mode lies in a gap between them. Another method's value is for the mode that is highest in r²SCAN, though it may not be that method's own highest. It's r²SCAN's value times their ratio, which may be from a smaller cell or fewer k-points. A small v is a vacancy. For modes of heavier atoms, r²SCAN passed a check against 45 measured lines in semiconductors, with none in an oxide. It found no mode for one. Its harmonic values of the rest were 2.0% off on average and 9% at worst, and its changes between defects in one host were 8% off, with the right sign in 269 of the 270 that were over 3%. HSE06 was about 2% off, and PBEsol and RPBE 3 to 4% too low."], "members": [{"member": "Be_C(-1)", "note": "In r²SCAN it lies in the gap between the host's phonon bands, from 627 to 740 cm⁻¹. The light atom with the largest share is Be (20%), which is nearest to Si at 1.97 Å and Si at 1.98 Å.", "r²SCAN": 673.0, "PBEsol": 646.0, "RPBE": 654.0}, {"member": "B_C(+1)", "note": "In r²SCAN no such mode was found. It's sensitive to the cell's size."}, {"member": "B_C(-1)", "note": "In r²SCAN no such mode was found."}, {"member": "B_C(0)", "note": "In r²SCAN no such mode was found."}, {"member": "N_C(+1)", "note": "In r²SCAN no such mode was found."}, {"member": "O_C(+1)", "note": "In r²SCAN no such mode was found."}, {"member": "O_C(+2)", "note": "In r²SCAN no such mode was found."}, {"member": "O_C(0)", "note": "In r²SCAN no such mode was found."}, {"member": "F_C(+1)", "note": "In r²SCAN no such mode was found."}, {"member": "F_C(+3)", "note": "In r²SCAN no such mode was found."}, {"member": "F_C(-1)", "note": "In r²SCAN no such mode was found."}, {"member": "F_C(0)", "note": "In r²SCAN it lies in the gap between the host's phonon bands, from 627 to 740 cm⁻¹. The light atom with the largest share is F (38%), which is nearest to Si at 1.65 Å.", "r²SCAN": 678.0, "HSE06": 682.0, "RPBE": 603.0}, {"member": "Al_C(+4)", "note": "In r²SCAN no such mode was found."}, {"member": "Si_C(+1)", "note": "In r²SCAN it lies in the gap between the host's phonon bands, from 627 to 740 cm⁻¹. The light atom with the largest share is Si (45%), which is nearest to Si at 2.15 Å and Si at 2.16 Å. It's sensitive to the cell's size.", "r²SCAN": 670.0, "PBEsol": 649.0, "RPBE": 657.0}, {"member": "Si_C(0)", "note": "In r²SCAN it lies in the gap between the host's phonon bands, from 627 to 740 cm⁻¹. The light atom with the largest share is Si (44%), which is nearest to Si at 2.14 Å and Si at 2.14 Å.", "r²SCAN": 680.0, "HSE06": 679.0, "PBEsol": 659.0, "RPBE": 667.0}, {"member": "P_C(+1)", "note": "In r²SCAN no such mode was found."}, {"member": "S_C(+1)", "note": "In r²SCAN no such mode was found."}, {"member": "S_C(+2)", "note": "In r²SCAN no such mode was found."}, {"member": "S_C(0)", "note": "In r²SCAN no such mode was found."}, {"member": "Cl_C(+1)", "note": "In r²SCAN no such mode was found. Its spin is undecided."}, {"member": "Cl_C(+2)", "note": "In r²SCAN no such mode was found."}, {"member": "Cl_C(+3)", "note": "In r²SCAN no such mode was found."}, {"member": "Cl_C(-1)", "note": "In r²SCAN no such mode was found."}, {"member": "Cl_C(0)", "note": "In r²SCAN no such mode was found."}], "agreement": {"margin": 10.0, "all methods": {"on_each_member's_sign": {"agree": 4, "disagree": 0}, "on_each_pair's_order": {"agree": 0, "disagree": 0, "too_close_to_tell": 6}}, "RPBE against r²SCAN": {"on_each_member's_sign": {"agree": 4, "disagree": 0}, "on_each_pair's_order": {"agree": 0, "disagree": 0, "too_close_to_tell": 6}, "mean_difference": -30.0, "mean_absolute_difference_as_percent_of_the_mean_size": 4.4, "mean_absolute_difference_in_changes_between_members_as_percent_of_their_mean_size": null}, "PBEsol against r²SCAN": {"on_each_member's_sign": {"agree": 3, "disagree": 0}, "on_each_pair's_order": {"agree": 0, "disagree": 0, "too_close_to_tell": 3}, "mean_difference": -23.0, "mean_absolute_difference_as_percent_of_the_mean_size": 3.4, "mean_absolute_difference_in_changes_between_members_as_percent_of_their_mean_size": null}, "HSE06 against r²SCAN": {"on_each_member's_sign": {"agree": 2, "disagree": 0}, "on_each_pair's_order": {"agree": 0, "disagree": 0, "too_close_to_tell": 1}, "mean_difference": 1.5, "mean_absolute_difference_as_percent_of_the_mean_size": 0.4, "mean_absolute_difference_in_changes_between_members_as_percent_of_their_mean_size": null}}}]}